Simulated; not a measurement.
{"property": "nucleation of a metal on a surface: a small cluster, flat against heaped", "metal": "Cu", "atoms": 2, "substrate": "monolayer WS₂", "series": ["Cu clusters on monolayer WS₂, by the number of atoms", "Clusters of 2 atoms on monolayer WS₂, by the metal", "Clusters of 2 Cu atoms, by the substrate"], "slab": "It's one free-standing layer. Its cell has 48 atoms.", "method": "Plane-wave PAW DFT, with a dipole correction, a 2×2 k-mesh and 0.03 eV of Gaussian smearing, from which the energies are extrapolated to none. r²SCAN+rVV10 (cutoff 450 eV) chose the structures. PBEsol (420 eV) and rev-vdW-DF2 (420 eV) relaxed those again wherever they give a value, with no wider search. Each of these has its own lattice constant. HSE06+D3(BJ) (420 eV) gives single points on r²SCAN+rVV10's structures. In the DFT code each final energy had a search for lower electronic states with collinear spins, which doesn't try every magnetic order. There is no spin–orbit, zero-point or thermal term, and no vibrations were calculated. The free atom is in each method's lowest state, which needn't be the real atom's.", "search": "The learned potentials PET-MAD-S v1.6.0 and PET-OMat-S v1.0.0 (with D3) and a third one relaxed 350 random, grown and altered starts, and any that split or came within 4.3 Å of its periodic image was dropped. r²SCAN+rVV10 at 450 eV on a 1×1 k-mesh shifted off Γ began to relax 15 of their low structures, and went on with 6, of which 3 had the full settings. A potential also chose some of the relaxations' steps, but every structure here ends on DFT's own forces (at most 0.06 eV/Å, or 0.08 in the other relaxed methods).", "definitions": "A cluster is heaped if an atom sits on top of others, or stands over 1.2 Å above one and clearly further from the slab, so an upright one counts. Any other is called flat, and can be tilted, puckered or even three-dimensional. Either may be a saddle. One under which a bond of the slab has parted counts apart, as reacted. Reactions, alloying and defects weren't searched for. But for their difference, the energies are of the lower of flat and heaped, and a positive binding is a gain.", "known_errors": "This method missed our own marks against measurements. In r²SCAN+rVV10, dimers' binding on metals had a median error of 47% (0.09 eV; always guessing the measured median gives 34%), too strong in 6 of 14, with the right sign in 10 of 11 changes over 0.1 eV. Lone atoms' binding, nearly all on metals, had a median error of 26% (0.53 eV; always guessing the measured median gives 15%), too strong in 21 of 26, with the right sign in 48 of 62 changes over 0.1 eV. Whether the flat cluster of six is the lower gave the observed wetting in 50 of 59 pairs, and wrongly said 'wets' in 9 and 'does not wet' in 0, while guessing that metals alone are wetted gets 50. No nitride, silica or passivated face was among these. A search of twice the effort from another seed, on 25 random pairs of this sort, ended over 0.1 eV lower for 8 of 129 structures and as much higher for 1 (by at most 1.2 eV, or 11% of that one's binding against free atoms). It found 6 forms that the first hadn't, and missed 3. With a denser mesh (and a metal one layer thicker) or a wider sheet, the binding per atom of 12 clusters of four against free atoms moved by at most 0.09 eV (2%). Heaped less flat moved by at most 0.11 eV (10% of its mean size), but for one case whose new search missed the lowest heap, by 2.0 eV.", "energies_eV": {"heaped less flat, for the whole cluster (positive if flat is lower)": {"r²SCAN+rVV10": -0.11, "PBEsol": -0.08, "rev-vdW-DF2": -0.19, "HSE06+D3(BJ)": -0.1}, "binding per atom, against lone adatoms": {"r²SCAN+rVV10": 0.45, "PBEsol": 0.44, "rev-vdW-DF2": 0.56, "HSE06+D3(BJ)": 0.5}, "binding of the last atom, against a lone adatom": {"r²SCAN+rVV10": 0.89, "PBEsol": 0.88, "rev-vdW-DF2": 1.13, "HSE06+D3(BJ)": 1.0}, "energy per atom over the bulk metal": {"r²SCAN+rVV10": 2.24, "PBEsol": 2.12, "rev-vdW-DF2": 1.91}, "binding per atom, against free atoms": {"r²SCAN+rVV10": 1.89, "PBEsol": 1.96, "rev-vdW-DF2": 1.69, "HSE06+D3(BJ)": 1.59}}, "agreement_on_the_sign": {"heaped less flat, for the whole cluster (positive if flat is lower)": "all 4 methods agree", "binding per atom, against lone adatoms": "all 4 methods agree"}, "structures_in_r²SCAN+rVV10": {"surface_cell_ang": [[12.68, 0.0], [6.34, 10.98]], "flat": {"shape": "a line", "raised_atoms": 0, "distances_between_neighbours_ang": [2.31], "each_atom's_nearest_in_the_slab_ang": ["S 2.33, S 2.33, S 2.33", "S 2.30"], "heights_over_the_clean_slab's_highest_atom_but_H_ang": [1.41, 1.92], "largest_move_of_a_slab_atom_but_H_ang": 0.07, "bader_charge_e": 0.44, "atoms'_Hirshfeld_moments_muB": [0.0, 0.0], "moment_of_the_cell_muB": 0.0, "highest_filled_and_lowest_empty_level_on_the_mesh_from_the_vacuum_eV": [-4.74, -3.83], "binding_within_the_cluster_lifted_off_and_frozen_eV": 2.19, "binding_of_that_frozen_cluster_to_the_slab_eV": 1.49, "distance_to_its_periodic_image_ang": 10.8, "atoms_from_its_middle_ang": ["Cu -0.97 0.56 -0.26", "Cu 0.97 -0.56 0.26"], "nearest_slab_atoms_ang": ["S 2.13 -1.23 -1.62", "S -2.62 1.51 -1.60", "S -1.05 -1.30 -1.65", "S 0.60 1.56 -1.65", "W -1.00 0.58 -3.20"]}, "heaped": {"shape": "a line", "raised_atoms": 1, "distances_between_neighbours_ang": [2.22], "each_atom's_nearest_in_the_slab_ang": ["S 3.96", "S 2.28, S 2.28, S 2.28"], "heights_over_the_clean_slab's_highest_atom_but_H_ang": [3.52, 1.3], "largest_move_of_a_slab_atom_but_H_ang": 0.08, "bader_charge_e": 0.18, "atoms'_Hirshfeld_moments_muB": [0.0, 0.0], "moment_of_the_cell_muB": 0.0, "highest_filled_and_lowest_empty_level_on_the_mesh_from_the_vacuum_eV": [-4.89, -3.8], "binding_within_the_cluster_lifted_off_and_frozen_eV": 2.25, "binding_of_that_frozen_cluster_to_the_slab_eV": 1.54, "distance_to_its_periodic_image_ang": 12.7, "atoms_from_its_middle_ang": ["Cu -0.01 0.00 1.11", "Cu 0.01 0.00 -1.11"], "nearest_slab_atoms_ang": ["S -1.64 0.95 -2.37", "S 1.65 0.95 -2.37", "S 0.01 -1.89 -2.37", "W 0.01 0.00 -3.93"]}}, "states_in_HSE06+D3(BJ)": {"flat": {"moment_of_the_cell_muB": 0.0, "highest_filled_and_lowest_empty_level_on_the_mesh_from_the_vacuum_eV": [-4.65, -3.53]}, "heaped": {"moment_of_the_cell_muB": 0.0, "highest_filled_and_lowest_empty_level_on_the_mesh_from_the_vacuum_eV": [-5.07, -3.63]}, "clean slab": {"band_edges_from_the_vacuum_on_a_3x3_mesh_through_Gamma_eV": [-6.12, -3.79]}, "D3's_part_of_heaped_less_flat_which_can_jump_with_coordination_eV": 0.2}, "lone_adatom": {"binding_against_the_free_atom_eV": {"r²SCAN+rVV10": 1.45, "PBEsol": 1.52, "rev-vdW-DF2": 1.12, "HSE06+D3(BJ)": 1.09}, "in_r²SCAN+rVV10": {"each_atom's_nearest_in_the_slab_ang": ["S 2.25, S 2.25, S 2.25"], "heights_over_the_clean_slab's_highest_atom_but_H_ang": [1.28], "largest_move_of_a_slab_atom_but_H_ang": 0.07, "bader_charge_e": 0.36, "atoms'_Hirshfeld_moments_muB": [0.4], "moment_of_the_cell_muB": 1.0, "highest_filled_and_lowest_empty_level_on_the_mesh_from_the_vacuum_eV": [-4.29, -3.83]}}, "free_atom's_unpaired_electrons": {"r²SCAN+rVV10": 1.0, "PBEsol": 1.0, "rev-vdW-DF2": 1.0, "HSE06+D3(BJ)": 1.0}, "bulk_metal_cohesive_energy_eV": {"r²SCAN+rVV10": 4.14, "PBEsol": 4.08, "rev-vdW-DF2": 3.6}, "clean_slab_in_r²SCAN+rVV10": {"band_edges_from_the_vacuum_on_a_3x3_mesh_through_Gamma_eV": [-5.95, -3.98]}, "run_times": ["relaxations with a learned potential, and not DFT, 6 runs (49 to 50 atoms): 1 to 7 s each on one shared H100.", "search for a cluster's structures on the learned potential PET-MAD-S v1.6.0, 2 runs (49 to 50 atoms): 70 to 110 s each on 8 vCPUs (AMD EPYC).", "search for a cluster's structures on the learned potential PET-OMat-S v1.0.0, 2 runs (49 to 50 atoms): 119 to 159 s each on 8 vCPUs (AMD EPYC).", "r²SCAN+rVV10 points of a first look at a cluster, in the DFT code, 9 runs (49 to 50 atoms): 47 to 227 s each on 8 vCPUs (AMD EPYC, Intel Xeon).", "r²SCAN+rVV10 points of a first look at a cluster (first steps chosen on PET-MAD-S v1.6.0, corrected to them), in the DFT code, 6 runs (49 to 50 atoms): 58 to 105 s each on 8 vCPUs (AMD EPYC).", "r²SCAN+rVV10 points of a first look at a cluster (first steps chosen on PET-OMat-S v1.0.0, corrected to them), in the DFT code, 6 runs (49 to 50 atoms): 63 to 106 s each on 8 vCPUs (AMD EPYC, Intel Xeon).", "r²SCAN+rVV10 points that relax a cluster (first steps chosen on PET-MAD-S v1.6.0, corrected to them), in the DFT code, 3 runs (49 to 50 atoms): 34 to 75 s each on 8 vCPUs (AMD EPYC, Intel Xeon).", "r²SCAN+rVV10 points that relax a cluster (first steps chosen on PET-OMat-S v1.0.0, corrected to them), in the DFT code, 3 runs (49 to 50 atoms): 40 to 121 s each on 8 vCPUs (AMD EPYC, Intel Xeon).", "r²SCAN+rVV10 points that relax a cluster, in the DFT code (50 atoms): 61 s on 8 vCPUs (AMD EPYC).", "r²SCAN+rVV10 points that relax a cluster, with the search for lower states (first steps chosen on PET-OMat-S v1.0.0, corrected to them), in the DFT code, 3 runs (49 to 50 atoms): 161 to 269 s each on 16 vCPUs (AMD EPYC, Intel Xeon).", "r²SCAN+rVV10 points that relax a cluster, with the search for lower states (first steps chosen on PET-MAD-S v1.6.0, corrected to them), in the DFT code (50 atoms): 377 s on 16 vCPUs (Intel Xeon).", "PBEsol points that relax a cluster, with the search for lower states (first steps chosen on PET-OMat-S v1.0.0, corrected to them), in the DFT code, 3 runs (49 to 50 atoms): 50 to 135 s each on 16 vCPUs (AMD EPYC, Intel Xeon).", "rev-vdW-DF2 points that relax a cluster, with the search for lower states (first steps chosen on PET-OMat-S v1.0.0, corrected to them), in the DFT code, 3 runs (49 to 50 atoms): 86 to 317 s each on 16 vCPUs (AMD EPYC, Intel Xeon).", "HSE06+D3(BJ) single point of a cluster on its slab, with the search for lower states, in the DFT code, 3 runs (49 to 50 atoms): 27 to 31 s each on one H200.", "r²SCAN+rVV10 single points of a cluster lifted off its slab, with the search for lower states, in the DFT code, 2 runs (2 atoms): 33 to 53 s each on 8 vCPUs (AMD EPYC, Intel Xeon).", "r²SCAN+rVV10 scan of a sheet's lattice constant in the DFT code (3 atoms): 13 s on 8 vCPUs (AMD EPYC).", "r²SCAN+rVV10 relaxation of a clean slab (48 atoms): 75 s on 16 vCPUs (AMD EPYC).", "test of whether clusters break a slab's bonds, on the learned potential PET-MAD-S v1.6.0 (52 atoms): 78 s on 4 vCPUs (Intel Xeon).", "test of whether clusters break a slab's bonds, on the learned potential PET-OMat-S v1.0.0 (52 atoms): 87 s on 4 vCPUs (AMD EPYC).", "drawing of a cluster's random starts, 14 runs (49 to 54 atoms): 2 to 5 s each on 4 vCPUs (AMD EPYC).", "PBEsol scan of a sheet's lattice constant in the DFT code (3 atoms): 12 s on 8 vCPUs (AMD EPYC).", "PBEsol relaxation of a clean slab, 2 runs (48 atoms): 8 to 68 s each on 16 vCPUs (AMD EPYC).", "rev-vdW-DF2 scan of a sheet's lattice constant in the DFT code (3 atoms): 23 s on 8 vCPUs (AMD EPYC).", "rev-vdW-DF2 relaxation of a clean slab, 2 runs (48 atoms): 11 to 86 s each on 16 vCPUs (AMD EPYC, Intel Xeon).", "r²SCAN+rVV10 single point of a clean slab, with the search for lower states, in the DFT code (48 atoms): 66 s on 16 vCPUs (AMD EPYC).", "r²SCAN+rVV10 states of a free atom in the DFT code (1 atoms): 31 s on 8 vCPUs (AMD EPYC).", "r²SCAN+rVV10 relaxation of a bulk metal in the DFT code (1 atoms): 8 s on 8 vCPUs (AMD EPYC).", "r²SCAN+rVV10 single point of a clean slab, for its band edges, in the DFT code (48 atoms): 8 s on one H200.", "PBEsol single point of a clean slab, with the search for lower states, in the DFT code (48 atoms): 32 s on 16 vCPUs (AMD EPYC).", "PBEsol states of a free atom in the DFT code (1 atoms): 11 s on 8 vCPUs (AMD EPYC).", "PBEsol relaxation of a bulk metal in the DFT code (1 atoms): 7 s on 8 vCPUs (AMD EPYC).", "rev-vdW-DF2 single point of a clean slab, with the search for lower states, in the DFT code (48 atoms): 40 s on 16 vCPUs (AMD EPYC).", "rev-vdW-DF2 states of a free atom in the DFT code (1 atoms): 23 s on 8 vCPUs (AMD EPYC).", "rev-vdW-DF2 relaxation of a bulk metal in the DFT code (1 atoms): 8 s on 8 vCPUs (AMD EPYC).", "HSE06+D3(BJ) single point of a clean slab, with the search for lower states, in the DFT code (48 atoms): 23 s on one H200.", "HSE06+D3(BJ) states of a free atom in the DFT code (1 atoms): 22 s on 8 vCPUs (AMD EPYC).", "HSE06+D3(BJ) single point of a clean slab, for its band edges, in the DFT code (48 atoms): 8 s on one H200."]}